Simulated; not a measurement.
{"formula": "ScTiPd4Al2", "space_group": "P4/mmm", "property": "plasma frequency and Fermi velocity", "method": {"name": "r²SCAN", "program": "The DFT code and BoltzTraP2 26.3.1", "known_error": "In our tests on 28 metals, its plasma frequencies missed the measured ones by 13% in the median and were mostly too high, most of all in the magnets Fe and FeSn, at 1.7 and 2.6 times the measured."}, "notes": ["BoltzTraP2 interpolated the bands from 168 irreducible k-points. The sums over the Fermi surface are at 300 K, without spin–orbit coupling. The plasma frequency is Drude's, unscreened. All electrons are taken to have one mean free path λ, which isn't calculated. Correlations that make electrons heavier are left out."], "values": {"plasma_frequency_eV": 4.29, "rms_fermi_velocity_1e5_m_per_s": 4.53, "resistivity_times_mean_free_path_1e-16_ohm_m2": 13.1, "lowest_plasma_frequency_eV": 4.19, "highest_plasma_frequency_eV": 4.34, "resistivity_times_mean_free_path_along_best_axis_1e-16_ohm_m2": 12.7, "resistivity_times_mean_free_path_along_worst_axis_1e-16_ohm_m2": 13.9}, "structure": {"cell": {"a": 4.437, "c": 6.282}, "sites": [["Sc", "1a", 0, 0, 0], ["Ti", "1d", 0.5, 0.5, 0.5], ["Pd", "4i", 0, 0.5, 0.2626], ["Al", "1b", 0, 0, 0.5], ["Al", "1c", 0.5, 0.5, 0]], "relaxed_in": "r²SCAN", "starting_structure": "a guess, made by putting other elements into another crystal's structure, and relaxing or resizing it with learned potentials"}, "ground_state": {"method": "r²SCAN", "program": "dft", "energy_above_hull_meV_per_atom": 0, "magnetic_order": "none"}, "notes_on_the_results": {"notes": ["The plasma frequency is 4.34 eV in the ab plane and 4.19 along c, with a root mean square of 4.29. On their own k-mesh, these sums have 0.53 states per eV and atom at the Fermi level.", "The resistivity times λ is 12.7 × 10⁻¹⁶ Ω m² in the ab plane and 13.9 along c, with a harmonic mean of 13.1."]}, "run_times": {"this_property": ["r²SCAN single point with band energies, 2 runs (8 atoms, 392 k-points): 14 s (bands at 72 k-points) and 15 s (bands at 168 k-points) on 4 vCPUs (AMD EPYC).", "r²SCAN single point with band energies (8 atoms, 392 k-points, bands at 320 k-points): 9 s on 16 vCPUs (AMD EPYC).", "BoltzTraP2, band interpolation and Boltzmann transport, 2 runs (8 atoms, 6 bands): 7 s (72 irreducible k-points) and 7 s (168 irreducible k-points) on 4 vCPUs (AMD EPYC).", "Together these used 5.3 vCPU-minutes."]}}